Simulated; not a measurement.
{"formula": "Ag3Ga2AlSe6", "space_group": "I-4", "property": "elastic stiffness", "method": {"name": "r²SCAN, from the stresses under strains of about 1% with the atoms relaxed, at 0 K", "program": "dft", "known_error": "In our tests of r²SCAN on semiconductors and insulators without moments, the bulk modulus was typically 6% from the measured one (167 crystals), and the shear modulus 4%, mostly too high (57)."}, "notes": ["The constants are the independent ones, in Voigt's notation, with x along a and y in the plane of a and b.", "The first three moduli are a polycrystal's, as Hill's means of Reuss's and Voigt's bounds, and they give the sound speeds and the Debye temperature. The hydrostatic bulk modulus is a single crystal's, in the limit of zero pressure. The minimum conductivity is Cahill's estimate of what vibrations alone would carry in the same solid fully disordered, at high temperature, and isn't the crystal's.", "An elastically stable crystal can still have unstable vibrations.", "The remaining notes are on the crystal's structure and ground state.", "r²SCAN puts Cu's and Ag's filled d levels too high, so such a compound's gap is typically 0.6 to 1.1 eV too narrow, and can close."], "values": {"bulk_modulus_GPa": 57.7, "shear_modulus_GPa": 17.2, "young_modulus_GPa": 46.9, "poisson_ratio": 0.36, "elastically_stable": true, "elastic_constants_GPa": {"C11": 77.2, "C12": 50.5, "C13": 50.0, "C33": 66.4, "C44": 20.5, "C66": 26.8, "C16": 0.3}, "density_g_per_cm3": 5.38, "hydrostatic_bulk_modulus_GPa": 57.5, "bulk_modulus_bounds_GPa": [57.5, 58.0], "shear_modulus_bounds_GPa": [16.1, 18.2], "universal_anisotropy_index": 0.66, "bulk_over_shear_modulus": 3.36, "young_moduli_along_x_y_z_GPa": [35.4, 35.4, 27.2], "linear_compressibilities_along_x_y_z_per_TPa": [4.71, 4.71, 7.96], "longitudinal_sound_speed_km_per_s": 3.87, "transverse_sound_speed_km_per_s": 1.79, "mean_sound_speed_km_per_s": 2.01, "debye_temperature_K": 206, "minimum_lattice_thermal_conductivity_W_per_m_K": 0.49}, "structure": {"cell": {"a": 6.013, "c": 32.902}, "sites": [["Ag", "2a", 0, 0, 0], ["Ag", "2c", 0, 0.5, 0.25], ["Ag", "4e", 0, 0, 0.3341], ["Ag", "4f", 0, 0.5, 0.5832], ["Ga", "2b", 0, 0, 0.5], ["Ga", "2d", 0, 0.5, 0.75], ["Ga", "4e", 0, 0, 0.1667], ["Al", "4f", 0, 0.5, 0.0832], ["Se", "8g", 0.2147, 0.2506, 0.1244], ["Se", "8g", 0.2151, 0.251, 0.4581], ["Se", "8g", 0.2182, 0.2505, 0.7918]], "relaxed_in": "r²SCAN", "starting_structure": "a guess, made by putting other elements into another crystal's structure, and relaxing or resizing it with learned potentials"}, "ground_state": {"method": "r²SCAN", "program": "dft", "energy_above_hull_meV_per_atom": 0, "magnetic_order": "none"}, "run_times": {"this_property": ["r²SCAN relaxation in a fixed cell for the elastic constants, 5 runs (24 atoms, 49 k-points): from 37 s (2 steps) to 2.5 min (6 steps) on 16 vCPUs (AMD EPYC), summing to 8.9 min."]}}